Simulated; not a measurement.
{"subject": "Diffusion of F as an interstitial along the coincidence interface of tetragonal MoSi2(110) with Ta-terminated WC-type TaN(0001)", "series": ["Interstitials diffusing along the coincidence interface of tetragonal MoSi2(110) with Ta-terminated WC-type TaN(0001), in which the moving element changes", "Diffusion of F as an interstitial along interfaces of MoSi2 (C11b), in which the liner or cap changes"], "method": "Plane-wave PAW r²SCAN, at a cutoff of 570 eV, with no spin–orbit coupling, zero-point energy, tunnelling or entropy. The periodic cell has 135 sites and one defect, 9.0 Å from its images. Its size is fixed, as are the atoms at its second interface, 13.6 Å away through the MoSi2 and 11.1 Å on the other side. The perfect crystal's cell has 81 sites, and meshes that are about as dense. The perfect crystal's lowest form was also relaxed in r²SCAN in a cell of 432 sites. That changes its lowest energy by -0.17 eV in r²SCAN, -0.16 eV in PBEsol and -0.16 eV in RPBE, and the segregation energies count from there. The perfect crystal's barriers are still the smaller cell's. A learned potential proposed the defect's forms and the hops between them, some of several atoms at once, from 4.5 Å into the MoSi2, where heights are negative, to 1.0 Å beyond the interface. The guest wasn't tried on the sites of the TaN or inside that, where it may lie lower. An optimiser of ours then relaxed on r²SCAN's forces the forms that might be lowest, and the forms and saddles of the lowest routes, aiming at 0.03 eV/Å, on 6 k-points and with a Gaussian smearing of 0.25 eV. Those runs had no spin. Hops in which atoms pass from site to site in a ring round the cell, or that take an antisite about half its width from the rest of the defect, were left out. Each relaxed hop was traced from end to end, in steps that move no atom by more than about 1 Å, so a short one may have no points but its ends and its top. No frequencies were calculated. Each energy is a single point on 34 k-points, with a search for lower electronic states, extrapolated from a smearing of 0.15 eV. There the program solves a few k-points and interpolates to the rest, and the search's trials take a coarser mesh. The other methods are such single points on r²SCAN's deciding structures, on 34 k-points, scaled to their own volume of MoSi2: PBEsol (510 eV, lengths × 0.9978) and RPBE (510 eV, lengths × 1.0101). Lengths, charges and moments are r²SCAN's. A route is a chain of hops that carries F on without end, at least partly along the named direction, and its migration barrier is its highest point over that defect's lowest form. Each migration barrier counts from the lowest state in its own cell, so where the interface binds the mover it can have a higher one than the crystal and still carry more.", "known_errors": "In random cases without a gap, a second search, twice as hard and on another potential, changed the easiest direction's value by 0.03 eV on average (2% of the mean value), and by over 0.1 eV in 4 of 32, and the other direction's by 0.02 eV on average (1% of the mean value), and by over 0.1 eV in 3 of 32. In tests, mostly of metals' grain boundaries, a new search in a cell of about twice the area changed the easiest direction's value by 0.15 eV on average (8% of the mean value), and by over 0.1 eV in 7 of 12, and the other direction's by 0.13 eV on average (6% of the mean value), and by over 0.1 eV in 3 of 11. One ordered boundary or interface at 0 K isn't a real one, which is more disordered and has many routes. In MoSi2 and WSi2 a defect's energy can converge slowly with the cell's size. So a weak binding's sign may differ at a lower coverage. ", "lab_check": "This sort missed its lab check, of activation energies along wires' interfaces. Differences between liners or caps were off by 0.39 eV, or 128% of their measured size. Real liners and caps are often amorphous, and ours are crystals.", "clean_interface": {"method": "r²SCAN", "surface_cells_of_wire_and_partner": [4, 9], "angle_between_their_shortest_lattice_vectors_deg": 0.1, "wire_strain_percent": 0, "partner_principal_strains_percent": [2.8, 2.5], "wire_thickness_A": 13.6, "partner_thickness_A": 11.0, "wire_atoms_in_a_full_layer": 12, "wire_atoms_added_at_the_interface": 0, "wires_outer_layers": [{"atoms": 12, "spacing_from_the_partners_first_layer_A": 2.36}], "pairs_across_the_interface": {"Mo-N": {"shortest_A": 3.85}, "Mo-Ta": {"shortest_A": 2.56, "within_3.89_A": {"pairs_per_nm2": 24.0, "mean_A": 3.26}}, "Si-N": {"shortest_A": 3.72}, "Si-Ta": {"shortest_A": 2.53, "within_3.37_A": {"pairs_per_nm2": 25.4, "mean_A": 2.82}}}, "work_of_separation_J_m2": 4.58, "work_of_parting_one_layer_within_the_wire_J_m2": 3.77, "found_by": "learned potentials' searches over translations and the number of the wire's formula units, with the lowest forms relaxed in r²SCAN. The orientation and termination were chosen, and the interface was kept sharp."}, "in_the_perfect_crystal": [{"defect": "F as an interstitial", "searched": {"PET-MAD": {"starts": 26, "forms": 2, "paths": 43}, "r²SCAN": {"forms": 2, "paths": 2}}, "forms": [{"form": "A", "F": {"neighbours_A": {"Si": [1.57]}, "next_atom_beyond_those_A": 1.97, "Voronoi_volume_A3": 10.6, "Bader_charge_e": -0.98}, "over_the_lowest_form_eV": {"r²SCAN": 0.0}}, {"form": "B", "F": {"neighbours_A": {"Si": [1.68]}, "next_atom_beyond_those_A": 2.13, "Voronoi_volume_A3": 10.2, "Bader_charge_e": -0.97}, "over_the_lowest_form_eV": {"r²SCAN": 0.08}}], "main_hops": [{"hop": 1, "between_forms": ["A", "B"], "atoms_that_move_A": [["F", 2.01]], "F_at_the_top": {"neighbours_A": {"Si": [1.67, 1.88], "Mo": [2.1]}, "next_atom_beyond_those_A": 2.51, "Voronoi_volume_A3": 10.1, "Bader_charge_e": -1.04}, "top_over_its_two_ends_eV": {"r²SCAN": [0.47, 0.39]}, "top_over_the_lowest_form_eV": {"r²SCAN": 0.47}}], "lowest_route_in_any_direction": {"hops_in_a_repeat": 2, "repeat_A": 3.2, "highest_hop": 1, "migration_barrier_eV": {"r²SCAN": 0.47, "PBEsol": 0.24, "RPBE": 0.29}}}], "at_the_interface": [{"defect": "F as an interstitial", "searched": {"PET-MAD": {"starts": 220, "forms": 62, "paths": 387}, "r²SCAN": {"forms": 16, "paths": 16, "further_tops_looked_at": 14}}, "forms": [{"form": "A", "F": {"height_A": 0.93, "neighbours_A": {"Ta": [2.0, 2.04, 2.04]}, "next_atom_beyond_those_A": 2.46, "Voronoi_volume_A3": 11.1, "Bader_charge_e": -0.8}, "over_the_lowest_form_eV": {"r²SCAN": 0.0}}, {"form": "B", "F": {"height_A": 0.87, "neighbours_A": {"Ta": [2.01, 2.04, 2.05]}, "next_atom_beyond_those_A": 2.49, "Voronoi_volume_A3": 11.1, "Bader_charge_e": -0.81}, "over_the_lowest_form_eV": {"r²SCAN": 0.23}}, {"form": "C", "F": {"height_A": 1.04, "neighbours_A": {"Ta": [1.98, 2.01, 2.01]}, "next_atom_beyond_those_A": 2.42, "Voronoi_volume_A3": 10.8, "Bader_charge_e": -0.81}, "over_the_lowest_form_eV": {"r²SCAN": 0.46}}, {"form": "D", "F": {"height_A": 0.92, "neighbours_A": {"Ta": [2.0, 2.01, 2.03]}, "next_atom_beyond_those_A": 2.48, "Voronoi_volume_A3": 11.2, "Bader_charge_e": -0.82}, "over_the_lowest_form_eV": {"r²SCAN": 0.62}}, {"form": "E", "F": {"height_A": 0.84, "neighbours_A": {"Ta": [2.0, 2.02, 2.03]}, "next_atom_beyond_those_A": 2.36, "Voronoi_volume_A3": 11.2, "Bader_charge_e": -0.83}, "over_the_lowest_form_eV": {"r²SCAN": 0.72}}, {"form": "F", "F": {"height_A": 0.34, "neighbours_A": {"Si": [1.94], "Ta": [2.05, 2.07, 2.11]}, "next_atom_beyond_those_A": 2.41, "Voronoi_volume_A3": 10.6, "Bader_charge_e": -0.9}, "over_the_lowest_form_eV": {"r²SCAN": 1.29}}, {"form": "G", "F": {"height_A": 0.34, "neighbours_A": {"Ta": [2.06, 2.06, 2.1], "Mo": [2.18], "Si": [2.34], "N": [2.38]}, "next_atom_beyond_those_A": 2.7, "Voronoi_volume_A3": 10.5, "Bader_charge_e": -0.85}, "over_the_lowest_form_eV": {"r²SCAN": 1.48}}, {"form": "H", "F": {"height_A": 0.29, "neighbours_A": {"Ta": [2.07, 2.09, 2.12], "Mo": [2.1]}, "next_atom_beyond_those_A": 2.4, "Voronoi_volume_A3": 10.6, "Bader_charge_e": -0.84}, "over_the_lowest_form_eV": {"r²SCAN": 1.72}}], "main_hops": [{"hop": 1, "between_forms": ["F", "E"], "atoms_that_move_A": [["F", 2.0]], "F_at_the_top": {"height_A": -0.25, "neighbours_A": {"Si": [1.96, 2.37], "Mo": [2.03], "Ta": [2.08, 2.31]}, "next_atom_beyond_those_A": 2.68, "Voronoi_volume_A3": 11.0, "Bader_charge_e": -0.91}, "top_over_its_two_ends_eV": {"r²SCAN": [1.09, 1.65]}, "top_over_the_lowest_form_eV": {"r²SCAN": 2.38}}, {"hop": 2, "between_forms": ["G", "B"], "atoms_that_move_A": [["F", 2.14]], "F_at_the_top": {"height_A": 0.51, "neighbours_A": {"Ta": [1.97, 2.0], "Mo": [2.07]}, "next_atom_beyond_those_A": 2.34, "Voronoi_volume_A3": 11.7, "Bader_charge_e": -0.83}, "top_over_its_two_ends_eV": {"r²SCAN": [0.96, 2.21]}, "top_over_the_lowest_form_eV": {"r²SCAN": 2.44}}, {"hop": 3, "between_forms": ["H", "D"], "atoms_that_move_A": [["F", 1.84]], "F_at_the_top": {"height_A": 0.91, "neighbours_A": {"Ta": [1.97, 2.04, 2.23], "N": [2.18]}, "next_atom_beyond_those_A": 2.6, "Voronoi_volume_A3": 11.6, "Bader_charge_e": -0.82}, "top_over_its_two_ends_eV": {"r²SCAN": [0.72, 1.82]}, "top_over_the_lowest_form_eV": {"r²SCAN": 2.45}}, {"hop": 4, "between_forms": ["C", "H"], "atoms_that_move_A": [["F", 1.76]], "F_at_the_top": {"height_A": 0.32, "neighbours_A": {"Ta": [2.01, 2.03], "Mo": [2.18]}, "next_atom_beyond_those_A": 2.43, "Voronoi_volume_A3": 11.4, "Bader_charge_e": -0.84}, "top_over_its_two_ends_eV": {"r²SCAN": [1.99, 0.72]}, "top_over_the_lowest_form_eV": {"r²SCAN": 2.45}}], "lowest_route_along_[-111]": {"hops_in_a_repeat": 8, "repeat_A": {"[-111]": 4.5, "the normal to [-111]": 7.84}, "highest_hop": 4, "migration_barrier_eV": {"r²SCAN": 2.45, "PBEsol": 2.22, "RPBE": 2.14}}, "lowest_route_along_the_normal_to_[-111]": {"hops_in_a_repeat": 8, "repeat_A": {"[-111]": 4.5, "the normal to [-111]": 7.84}, "highest_hop": 4, "migration_barrier_eV": {"r²SCAN": 2.45, "PBEsol": 2.22, "RPBE": 2.14}}}], "result": {"in the perfect crystal": {"migration_barrier_eV": {"r²SCAN": 0.47, "PBEsol": 0.24, "RPBE": 0.29}}, "along [-111]": {"migration_barrier_eV": {"r²SCAN": 2.45, "PBEsol": 2.22, "RPBE": 2.14}}, "along the normal to [-111]": {"migration_barrier_eV": {"r²SCAN": 2.45, "PBEsol": 2.22, "RPBE": 2.14}}, "segregation_energy_eV_negative_if_bound": {"r²SCAN": -3.95, "PBEsol": -3.83, "RPBE": -3.64}, "easiest_top_over_the_lowest_state_in_the_perfect_crystal_eV": {"r²SCAN": -1.51, "PBEsol": -1.61, "RPBE": -1.5}, "easiest_direction_less_the_perfect_crystal_eV": {"r²SCAN": 1.98, "PBEsol": 1.98, "RPBE": 1.85}, "agreement": "The methods agree on the sign. In r²SCAN, PBEsol and RPBE the migration barrier is higher along the interface. They span 0.13 eV, or 7% of the largest.", "with_the_segregation_energy_counted": {"about": "That difference plus the segregation energy is the change in the activation energy of the flux that this defect carries, while it's dilute and in equilibrium with the perfect crystal. A strongly bound one soon fills its sites, and then gains less. Another defect may carry more.", "easiest_direction_less_the_perfect_crystal_eV": {"r²SCAN": -1.97, "PBEsol": -1.85, "RPBE": -1.8}, "agreement": "The methods agree on the sign. In r²SCAN, PBEsol and RPBE that flux has a lower activation energy along the interface. They span 0.17 eV, or 9% of the largest."}, "log10_rates": {"about": "The common logarithm of (kT/h) exp(−E/kT), per second, with that migration barrier as E. The prefactor is assumed, and entropies and correlation are left out, so it may be off by a few powers of ten. It's for a defect that is already there.", "at_100_C": {"easiest direction": {"r²SCAN": -20.2, "PBEsol": -17.1, "RPBE": -16.0, "spread": 4.2}, "perfect crystal": {"r²SCAN": 6.5, "PBEsol": 9.6, "RPBE": 9.0, "spread": 3.1}}, "at_400_C": {"easiest direction": {"r²SCAN": -5.2, "PBEsol": -3.5, "RPBE": -2.9, "spread": 2.3}, "perfect crystal": {"r²SCAN": 9.6, "PBEsol": 11.4, "RPBE": 11.0, "spread": 1.8}}}}, "structures": {"of": "F as an interstitial, at the interface, relaxed in r²SCAN", "cell_A": [[9.0347, 0.0, 0.0], [4.4959, 7.8367, 0.0], [-0.1181, 0.2051, 24.6637]], "interface_at_z_A": 12.33, "symbols": "Mo Si Si Mo Si Si Mo Si Si Mo Si Si N N N N N N N N N Ta Ta Ta Ta Ta Ta Ta Ta Ta Mo Si Si Mo Si Si Mo Si Si Mo Si Si Mo Si Si Mo Si Si Mo Si Si Mo Si Si Mo Si Si Mo Si Si Mo Si Si Mo Si Si Mo Si Si Mo Si Si Mo Si Si Mo Si Si Mo Si Si Mo Si Si Mo Si Si Mo Si Si Ta Ta Ta Ta Ta Ta Ta Ta Ta N N N N N N N N N Ta Ta Ta Ta Ta Ta Ta Ta Ta N N N N N N N N N Ta Ta Ta Ta Ta Ta Ta Ta Ta F", "lowest_form_A": [[8.52, 0.36, 24.51], [1.76, 1.58, 24.41], [8.51, 3.01, 24.38], [4.01, 0.33, 24.52], [6.4, 1.42, 0.06], [4.11, 2.88, 24.4], [10.94, 4.19, 24.5], [4.08, 5.66, 24.41], [10.72, 6.9, 24.38], [6.29, 4.3, 24.5], [8.62, 5.54, 24.27], [6.46, 6.65, 0.06], [7.55, 7.9, 20.69], [6.04, 5.26, 20.69], [4.55, 2.67, 20.67], [4.52, 7.89, 20.7], [3.02, 5.26, 20.65], [1.53, 2.68, 20.65], [10.58, 7.89, 20.66], [9.0, 5.3, 20.58], [7.56, 2.65, 20.66], [9.07, 7.04, 22.06], [7.54, 4.37, 22.05], [6.1, 1.79, 22.21], [6.05, 6.99, 22.22], [4.49, 4.33, 22.14], [3.07, 1.87, 22.11], [12.07, 6.96, 22.11], [10.45, 4.49, 22.0], [9.12, 1.79, 22.11], [5.27, 6.03, 2.1], [7.56, 7.35, 2.14], [0.77, 0.81, 2.07], [9.81, 6.02, 2.05], [12.06, 7.34, 2.08], [5.27, 0.79, 2.14], [3.04, 2.11, 2.08], [5.3, 3.43, 2.07], [3.03, 4.72, 2.05], [7.56, 2.13, 2.08], [9.83, 3.42, 2.03], [7.55, 4.73, 2.06], [6.42, 4.1, 4.33], [8.69, 5.4, 4.33], [6.4, 6.7, 4.35], [10.94, 4.1, 4.33], [4.16, 5.41, 4.35], [10.92, 6.7, 4.32], [4.17, 0.17, 4.35], [6.44, 1.5, 4.35], [4.15, 2.78, 4.33], [8.69, 0.18, 4.33], [1.92, 1.5, 4.33], [8.68, 2.79, 4.34], [7.56, 2.15, 6.59], [9.83, 3.47, 6.6], [7.53, 4.76, 6.58], [3.04, 2.15, 6.6], [5.3, 3.47, 6.58], [3.02, 4.76, 6.61], [9.8, 6.08, 6.58], [12.08, 7.39, 6.59], [5.28, 0.85, 6.62], [5.29, 6.08, 6.59], [7.55, 7.4, 6.62], [0.78, 0.85, 6.59], [8.72, 0.21, 8.84], [1.93, 1.54, 8.93], [8.68, 2.83, 8.84], [4.18, 0.23, 8.89], [6.42, 1.53, 8.85], [4.15, 2.83, 8.89], [10.94, 4.14, 8.85], [4.17, 5.44, 8.87], [10.91, 6.73, 8.82], [6.41, 4.15, 8.82], [8.7, 5.46, 8.81], [6.42, 6.75, 8.88], [5.3, 6.07, 11.11], [7.55, 7.48, 11.37], [0.78, 0.81, 11.22], [9.79, 6.08, 11.1], [12.02, 7.43, 10.9], [5.3, 0.79, 11.22], [3.03, 2.32, 11.15], [5.4, 3.48, 11.17], [3.0, 4.87, 11.23], [7.55, 2.24, 10.96], [9.72, 3.5, 11.18], [7.55, 4.86, 10.87], [9.06, 7.01, 13.57], [7.53, 4.4, 13.4], [5.83, 1.92, 13.47], [5.99, 7.0, 13.58], [4.46, 4.37, 13.5], [3.03, 1.63, 13.64], [12.06, 6.66, 13.45], [10.61, 4.36, 13.52], [9.24, 1.91, 13.49], [7.52, 7.81, 15.05], [6.03, 5.25, 14.94], [4.51, 2.64, 15.02], [4.57, 7.82, 15.0], [3.03, 5.22, 15.01], [1.54, 2.63, 15.01], [10.48, 7.83, 15.0], [9.04, 5.25, 14.94], [7.54, 2.69, 14.94], [9.04, 6.98, 16.4], [7.54, 4.38, 16.35], [6.04, 1.76, 16.37], [6.02, 6.98, 16.42], [4.53, 4.37, 16.39], [3.03, 1.76, 16.43], [12.05, 7.0, 16.36], [10.55, 4.37, 16.38], [9.05, 1.76, 16.37], [7.52, 7.87, 17.85], [6.03, 5.25, 17.82], [4.55, 2.64, 17.84], [4.52, 7.87, 17.82], [3.02, 5.26, 17.81], [1.52, 2.64, 17.82], [10.55, 7.88, 17.81], [9.04, 5.25, 17.8], [7.54, 2.64, 17.8], [9.04, 7.01, 19.24], [7.54, 4.39, 19.22], [6.05, 1.78, 19.26], [6.03, 7.01, 19.28], [4.53, 4.4, 19.26], [3.03, 1.78, 19.27], [12.06, 7.0, 19.24], [10.55, 4.4, 19.22], [9.06, 1.78, 19.24], [7.53, 0.82, 13.26]], "top_of_the_easiest_route_A": [[8.52, 0.36, 24.51], [1.76, 1.58, 24.41], [8.51, 3.01, 24.38], [4.01, 0.33, 24.52], [6.4, 1.42, 0.06], [4.11, 2.88, 24.4], [10.94, 4.19, 24.5], [4.08, 5.66, 24.41], [10.72, 6.9, 24.38], [6.29, 4.3, 24.5], [8.62, 5.54, 24.27], [6.46, 6.65, 0.06], [7.55, 7.9, 20.69], [6.04, 5.26, 20.69], [4.55, 2.67, 20.67], [4.52, 7.89, 20.7], [3.02, 5.26, 20.65], [1.53, 2.68, 20.65], [10.58, 7.89, 20.66], [9.0, 5.3, 20.58], [7.56, 2.65, 20.66], [9.07, 7.04, 22.06], [7.54, 4.37, 22.05], [6.1, 1.79, 22.21], [6.05, 6.99, 22.22], [4.49, 4.33, 22.14], [3.07, 1.87, 22.11], [12.07, 6.96, 22.11], [10.45, 4.49, 22.0], [9.12, 1.79, 22.11], [5.29, 6.02, 2.1], [7.58, 7.34, 2.13], [0.79, 0.8, 2.06], [9.83, 6.01, 2.05], [12.07, 7.33, 2.07], [5.28, 0.78, 2.13], [3.06, 2.09, 2.07], [5.31, 3.42, 2.06], [3.05, 4.71, 2.04], [7.58, 2.12, 2.08], [9.85, 3.41, 2.02], [7.57, 4.72, 2.05], [6.45, 4.07, 4.32], [8.72, 5.38, 4.32], [6.43, 6.67, 4.34], [10.97, 4.07, 4.32], [4.19, 5.38, 4.35], [10.95, 6.67, 4.31], [4.2, 0.14, 4.34], [6.48, 1.47, 4.34], [4.18, 2.76, 4.32], [8.72, 0.15, 4.33], [1.95, 1.47, 4.32], [8.71, 2.76, 4.33], [7.6, 2.12, 6.58], [9.87, 3.43, 6.59], [7.57, 4.72, 6.57], [3.08, 2.11, 6.58], [5.34, 3.43, 6.57], [3.06, 4.72, 6.59], [9.84, 6.04, 6.56], [12.12, 7.35, 6.58], [5.33, 0.81, 6.59], [5.33, 6.03, 6.59], [7.59, 7.36, 6.6], [0.82, 0.81, 6.58], [8.76, 0.16, 8.83], [1.98, 1.5, 8.9], [8.75, 2.75, 8.84], [4.23, 0.18, 8.86], [6.49, 1.46, 8.85], [4.22, 2.8, 8.86], [10.99, 4.09, 8.82], [4.22, 5.38, 8.86], [10.96, 6.67, 8.8], [6.48, 4.07, 8.82], [8.75, 5.43, 8.76], [6.46, 6.7, 8.88], [5.29, 6.06, 11.05], [7.64, 7.57, 11.2], [0.9, 0.78, 11.29], [9.81, 6.0, 11.07], [12.11, 7.32, 10.89], [5.4, 0.72, 11.2], [3.17, 2.28, 11.06], [5.47, 3.44, 11.2], [3.02, 4.84, 11.21], [7.62, 2.05, 11.06], [9.88, 3.33, 11.23], [7.8, 4.55, 10.79], [9.12, 7.08, 13.53], [7.73, 4.12, 13.47], [5.97, 1.81, 13.51], [5.81, 7.17, 13.64], [4.4, 4.35, 13.47], [2.98, 1.65, 13.58], [12.0, 7.01, 13.44], [10.65, 4.34, 13.51], [9.04, 1.77, 13.58], [7.49, 7.84, 15.03], [5.95, 5.26, 15.0], [4.49, 2.64, 14.98], [4.46, 7.9, 15.06], [3.0, 5.28, 14.96], [1.51, 2.63, 15.0], [10.52, 7.89, 14.99], [9.03, 5.26, 14.92], [7.52, 2.62, 14.99], [9.01, 7.0, 16.38], [7.51, 4.4, 16.36], [6.02, 1.78, 16.39], [6.0, 6.99, 16.43], [4.51, 4.39, 16.38], [3.01, 1.78, 16.41], [12.02, 7.01, 16.39], [10.54, 4.39, 16.37], [9.03, 1.78, 16.42], [7.52, 7.87, 17.84], [6.02, 5.26, 17.82], [4.53, 2.65, 17.83], [4.5, 7.88, 17.85], [3.01, 5.27, 17.81], [1.51, 2.65, 17.83], [10.53, 7.88, 17.82], [9.02, 5.27, 17.79], [7.52, 2.65, 17.82], [9.03, 7.02, 19.23], [7.53, 4.4, 19.22], [6.04, 1.79, 19.27], [6.02, 7.01, 19.29], [4.52, 4.4, 19.26], [3.03, 1.79, 19.26], [12.05, 7.01, 19.25], [10.54, 4.4, 19.22], [9.06, 1.79, 19.26], [6.73, 5.69, 12.65]]}, "run_times": ["search for forms and paths on the learned potential PET-MAD (136 atoms): 3,439 s on 16 vCPUs (AMD EPYC).", "r²SCAN relaxations of forms, paths and saddles in the DFT code, 15 runs (136 atoms): 12 to 195 s each on one H100.", "force constants on the learned potential PET-MAD, from which DFT's optimiser starts, 11 runs (136 atoms): 32 to 132 s each on 8 vCPUs (AMD EPYC, Intel Xeon).", "search for forms and paths on the learned potential PET-MAD, 16 runs (82 to 136 atoms): 2 to 1,615 s each on 8 vCPUs (AMD EPYC, Intel Xeon).", "r²SCAN single point, with a search for lower electronic states, in the DFT code, 15 runs (135 to 433 atoms): 44 to 85 s each on one H100.", "PBEsol stresses of the perfect crystal, for its lattice, in the DFT code (3 atoms): 20 s on 16 vCPUs (AMD EPYC).", "PBEsol single point, with a search for lower electronic states, in the DFT code, 6 runs (135 to 433 atoms): 26 to 42 s each on one H100.", "RPBE stresses of the perfect crystal, for its lattice, in the DFT code (3 atoms): 19 s on 16 vCPUs (AMD EPYC).", "RPBE single point, with a search for lower electronic states, in the DFT code, 6 runs (135 to 433 atoms): 25 to 42 s each on one H100.", "r²SCAN relaxations of forms, paths and saddles in the DFT code, 4 runs (82 atoms): 251 to 502 s each on 8 vCPUs (AMD EPYC 9755, Intel Xeon).", "r²SCAN single point, with a search for lower electronic states, in the DFT code, 5 runs (81 to 82 atoms): 350 to 1,269 s each on 8 vCPUs (AMD EPYC, AMD EPYC 9755, Intel Xeon, Intel Xeon 6975P-C).", "PBEsol single point, with a search for lower electronic states, in the DFT code, 4 runs (81 to 82 atoms): 134 to 253 s each on 8 vCPUs (AMD EPYC, AMD EPYC 9755).", "RPBE single point, with a search for lower electronic states, in the DFT code, 4 runs (81 to 82 atoms): 151 to 227 s each on 8 vCPUs (AMD EPYC, AMD EPYC 9755).", "r²SCAN relaxation (82 atoms): 84 s on 8 vCPUs (AMD EPYC).", "rev-vdW-DF2 stresses of the perfect crystal, for its lattice, in the DFT code (3 atoms): 36 s on 16 vCPUs (Intel Xeon).", "rev-vdW-DF2 single point, with a search for lower electronic states, in the DFT code, 2 runs (81 to 82 atoms): 183 to 249 s each on 8 vCPUs (AMD EPYC, Intel Xeon).", "r²SCAN relaxation (433 atoms): 38 s on one H100.", "rev-vdW-DF2 single point, with a search for lower electronic states, in the DFT code, 2 runs (432 to 433 atoms): 29 to 45 s each on one H100."]}